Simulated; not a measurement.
{"series": "Diffusion of N along grain boundaries of Co (fcc)", "what_changes": "the boundary", "about": "These values are gathered from the members' own records, and the series may have further members that aren't given here. A pair of members is compared in the methods that have both. The methods disagree on it if two put it in opposite orders, each by more than any stated margin, and it's otherwise too close to tell if one is within that margin. Signs are counted likewise. A percentage is null where the mean size is within the margin. Agreement between methods doesn't show that they're right.", "quantities": [{"quantity": "activation energy in the easiest direction, in eV", "methods_and_checks": ["Each activation energy counts from the lowest state in its own cell, so a boundary that binds the mover can have a higher one than the crystal and still carry more. H, B, C, N and O were made to travel only as interstitials. This sort missed its lab check, of activation energies in metals. Differences between guests in one metal were off by 0.41 eV, or 148% of their measured size. Differences between metals' self-diffusion were off by 0.50 eV, or 54% of their measured size. Most guests' measurements are of the triple product, which includes segregation, and were compared with the route's top over the guest in the perfect crystal. The median of three of our higher-energy boundaries stood for a polycrystal. Each was taken in its easiest direction, though a real polycrystal needs the harder ones too."], "members": [{"member": "Σ3 (111)[1-10] symmetric tilt boundary"}, {"member": "Σ11 (113)[1-10] symmetric tilt boundary"}, {"member": "Σ3 (112)[1-10] symmetric tilt boundary"}, {"member": "Σ9 (221)[1-10] symmetric tilt boundary"}, {"member": "Σ5 (310)[001] symmetric tilt boundary"}]}, {"quantity": "segregation energy of the lowest state, in eV (negative where it's bound)", "methods_and_checks": ["Each activation energy counts from the lowest state in its own cell, so a boundary that binds the mover can have a higher one than the crystal and still carry more. H, B, C, N and O were made to travel only as interstitials. This sort missed its lab check, of activation energies in metals. Differences between guests in one metal were off by 0.41 eV, or 148% of their measured size. Differences between metals' self-diffusion were off by 0.50 eV, or 54% of their measured size. Most guests' measurements are of the triple product, which includes segregation, and were compared with the route's top over the guest in the perfect crystal. The median of three of our higher-energy boundaries stood for a polycrystal. Each was taken in its easiest direction, though a real polycrystal needs the harder ones too."], "members": [{"member": "Σ3 (111)[1-10] symmetric tilt boundary"}, {"member": "Σ11 (113)[1-10] symmetric tilt boundary"}, {"member": "Σ3 (112)[1-10] symmetric tilt boundary"}, {"member": "Σ9 (221)[1-10] symmetric tilt boundary"}, {"member": "Σ5 (310)[001] symmetric tilt boundary"}]}, {"quantity": "activation energy in the easiest direction less the perfect crystal's, in eV", "methods_and_checks": ["Each activation energy counts from the lowest state in its own cell, so a boundary that binds the mover can have a higher one than the crystal and still carry more. H, B, C, N and O were made to travel only as interstitials. This sort missed its lab check, of activation energies in metals. Differences between guests in one metal were off by 0.41 eV, or 148% of their measured size. Differences between metals' self-diffusion were off by 0.50 eV, or 54% of their measured size. Most guests' measurements are of the triple product, which includes segregation, and were compared with the route's top over the guest in the perfect crystal. The median of three of our higher-energy boundaries stood for a polycrystal. Each was taken in its easiest direction, though a real polycrystal needs the harder ones too."], "members": [{"member": "Σ3 (111)[1-10] symmetric tilt boundary"}, {"member": "Σ11 (113)[1-10] symmetric tilt boundary"}, {"member": "Σ3 (112)[1-10] symmetric tilt boundary"}, {"member": "Σ9 (221)[1-10] symmetric tilt boundary"}, {"member": "Σ5 (310)[001] symmetric tilt boundary"}]}, {"quantity": "activation energy of that mover's dilute flux in the easiest direction less the perfect crystal's, in eV (with the segregation energy counted)", "methods_and_checks": ["Each activation energy counts from the lowest state in its own cell, so a boundary that binds the mover can have a higher one than the crystal and still carry more. H, B, C, N and O were made to travel only as interstitials. This sort missed its lab check, of activation energies in metals. Differences between guests in one metal were off by 0.41 eV, or 148% of their measured size. Differences between metals' self-diffusion were off by 0.50 eV, or 54% of their measured size. Most guests' measurements are of the triple product, which includes segregation, and were compared with the route's top over the guest in the perfect crystal. The median of three of our higher-energy boundaries stood for a polycrystal. Each was taken in its easiest direction, though a real polycrystal needs the harder ones too."], "members": [{"member": "Σ3 (111)[1-10] symmetric tilt boundary"}, {"member": "Σ11 (113)[1-10] symmetric tilt boundary"}, {"member": "Σ3 (112)[1-10] symmetric tilt boundary"}, {"member": "Σ9 (221)[1-10] symmetric tilt boundary"}, {"member": "Σ5 (310)[001] symmetric tilt boundary"}]}]}